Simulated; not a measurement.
{"property": "cleavage with guests", "host": "Cu", "host_structure": "fcc", "plane": "(1 1 1)", "guest": "Pt on Cu sites", "coverage": "4.52 per nm², which is 1 in 4 of the plane's own cells", "series": ["The cleavage of fcc Cu on (1 1 1), with guests on Cu sites, 1 in 4 cells", "The cleavage of fcc Cu on (1 1 1), with Pt on Cu sites"], "definition": "The guests lie in an ordered sheet at the cut. The work of separation is the energy to part the crystal at a cut, per unit area, and so is the sum of the two new faces' energies. The rigid one moves the two sides apart with no atom relaxed, and the traction is its slope with the opening. The relaxed work's change for each guest is the guest's energy on the new face less that in the crystal, which is the segregation energy in Rice and Wang's theory of embrittlement. A negative one weakens the crystal. The number of guests is fixed, as in a fast fracture, and every cell is neutral. The relaxed work takes them from their lowest form in the crystal to their lowest on a face, and the rigid one parts the crystal as it has relaxed around them. The rigid values are those of one cut. The cut one layer further along, or one that leaves the guests on the other half, can be weaker. Other defects of the same atoms in the crystal, such as an interstitial guest beside a vacancy, weren't searched, and may be lower. The z axis is the plane's normal, so a slab's upper face is (1 1 1).", "method": "r²SCAN in VASP 6.6.1 (a patched build), on 28 sites that are 14.4 Å thick, in a cell of 5.05 × 5.05 Å at 60°, with about 12.5 Å of vacuum once they're apart. The learned potential PET-MAD ranked the plane's cuts, of which r²SCAN's lowest was taken, and searched the clean faces for a reconstruction in this cell. It then relaxed the guest from the faces' outermost Cu sites, and from each sort of Cu site in the crystal, in 22 relaxations. r²SCAN relaxed the lowest forms, and every value and structure here is DFT's. In the crystal the plane's lattice and the cell's lean were held, and its height relaxed on the coarser mesh, so the traction at no opening isn't quite zero. Moments were tried with the guest in the crystal and on a face. Proposed forms in which a layer peels off, or a whole dense plane of a clean face slides onto other sites, were left out, since in a metastable crystal they begin another phase. The slab's middle, with 4 of its atoms, was held as in the crystal. The rest was relaxed on 36 k-points, and the energy is on 108 k-points, with Methfessel–Paxton smearing of 0.3 eV and, where its faces differ, a dipole correction. A relaxation had that only if the slab has a gap and its two vacuum levels differ by over 1 eV. The closed cell has the same points in the plane, and its cut was opened by lengthening its third vector, with fewer points along that as it opens, which can move the curve's tail by up to 3% of the work. All values are from plane waves to 600 eV and the PAW datasets Cu_GW and Pt_sv_GW. Stresses were corrected for the basis's Pulay stress. The clean cells were run without spin. PBEsol, RPBE and r²SCAN+rVV10 repeated the key energies, and the traction at r²SCAN's peak, as single points on its structures, strained to their own lattices, but for r²SCAN+rVV10, which is on r²SCAN's. The other functionals had the starting moments of r²SCAN's magnetic states, and tried no others. Bader's charges are from critic2. Neighbours are listed out to 3.08 Å, or to 1.22 times the nearest one's distance if that is more, and gaps are those on the k-mesh. There is no spin–orbit coupling, zero-point motion or temperature.", "known_errors": "On the cases calculated so far, the main method missed its check against published measurements, most of them taken from abstracts or at second hand: against solutes' measured enthalpies of segregation to elements' surfaces, the sign was right in 63 of 69. The size was off by 85% (0.33 eV) at the median of 30, and typically 1.7 times the measured one, and the order was right in 87% of the pairs whose measurements differ by over 30%. In a few tests, a finer k-mesh, a thicker slab or single points in a second code, our DFT code, moved a guest's change in the relaxed work by about 0.01 eV, or under 1% of its cell's work. A harder search of 9 random cases moved none by over 0.01 eV. Those forms are included, but a face, or a guest on a site, may have a lower one too. The changes in the rigid work and the traction depend far more on the guest's form, and on how it lies to the cut: with N in AlN, two equally low forms give the first as 0.0 and −1.0 eV. ", "change_in_the_relaxed_work_eV_per_guest": {"r2SCAN": -0.11, "PBEsol": -0.06, "RPBE": -0.04, "r2SCAN+rVV10": -0.08}, "agreement_on_that_change": "The methods agree on the sign. They span 0.07 eV, or 97% of their mean size.", "change_in_the_relaxed_work_percent": {"r2SCAN": -2.6, "PBEsol": -1.4, "RPBE": -1.2, "r2SCAN+rVV10": -1.5}, "change_in_the_rigid_work_eV_per_guest": {"r2SCAN": -0.11, "PBEsol": -0.06, "RPBE": -0.03, "r2SCAN+rVV10": -0.07}, "change_in_the_peak_traction_percent": {"r2SCAN": 0.4, "PBEsol": 2.7, "RPBE": 4.5, "r2SCAN+rVV10": 0.8}, "agreement_on_the_traction's_change": "A method is within 1.5 percentage points of zero, so the sign is unsure. The methods span 4.1 percentage points, or 195% of their mean size.", "relaxed_work_of_separation_J_per_m2": {"with_guests": {"r2SCAN": 3.06, "PBEsol": 3.24, "RPBE": 2.2, "r2SCAN+rVV10": 3.67}, "clean": {"r2SCAN": 3.14, "PBEsol": 3.29, "RPBE": 2.22, "r2SCAN+rVV10": 3.72}}, "peak_traction_GPa": {"with_guests": {"r2SCAN": 22.3, "PBEsol": 24.3, "RPBE": 18.1, "r2SCAN+rVV10": 24.2}, "clean": {"r2SCAN": 22.2, "PBEsol": 23.7, "RPBE": 17.3, "r2SCAN+rVV10": 24.0}}, "cut": {"bonds_broken_in_the_cell": "12 Cu–Cu of 2.53 Å", "outermost_atoms": "4 Cu on both faces", "gap_between_its_atomic_planes_ang": 2.06}, "perfect_crystal_r2SCAN": {"space_group": "Fm-3m (225)", "conventional_cell_to_which_the_indices_refer": {"a_ang": 3.573}, "atoms": [{"element": "Cu", "neighbours_ang": "12 Cu at 2.527", "bader_charge_e": 0.0}]}, "guest_in_the_crystal_r2SCAN": {"distance_from_the_cut's_middle_ang": 1.07, "neighbours_ang": "6 Cu at 2.527, 6 Cu at 2.594", "bader_charge_e": -0.73, "expansion_along_the_normal_ang": 0.12, "starts_on_the_coarser_mesh": [{"start": "one of the search's", "ended": "as the one given"}], "structure": {"cell_ang": [[5.053, 0.0, 0.0], [2.527, 4.376, 0.0], [-2.527, -1.459, 14.558]], "atoms_ang": ["Cu 1.263 0.729 1.068", "Cu 2.524 1.457 3.147", "Cu 3.790 2.188 5.205", "Cu 5.053 2.917 7.268", "Cu 6.317 3.647 9.329", "Cu 7.569 4.370 11.383", "Cu 2.515 2.924 1.096", "Cu 3.790 3.650 3.147", "Cu 5.053 4.377 5.210", "Cu 6.317 5.106 7.268", "Cu 7.577 5.837 9.332", "Cu 8.844 6.578 11.383", "Cu 10.107 7.294 13.518", "Cu 3.790 0.716 1.096", "Cu 5.056 1.457 3.147", "Cu 6.317 2.188 5.210", "Cu 7.581 2.917 7.268", "Cu 8.844 3.644 9.332", "Cu 10.118 4.370 11.383", "Cu 11.370 5.106 13.518", "Cu 5.065 2.924 1.096", "Cu 6.317 3.647 3.150", "Cu 7.581 4.377 5.210", "Cu 8.844 5.106 7.274", "Cu 10.110 5.837 9.332", "Cu 11.370 6.565 11.410", "Cu 12.634 7.294 13.518", "Pt 8.844 5.106 13.518"]}}, "guest_on_a_face_r2SCAN": {"face": "upper", "height_over_the_host's_outermost_atom_ang": -0.02, "neighbours_ang": "6 Cu at 2.527, 3 Cu at 2.560", "bader_charge_e": -0.7, "work_function_eV": {"upper_face": 5.04, "lower_face": 4.85}, "starts_on_the_coarser_mesh": [{"start": "one of the search's", "ended": "as the one given"}], "structure": {"cell_ang": [[5.053, 0.0, 0.0], [2.527, 4.376, 0.0], [0.0, 0.0, 24.9]], "atoms_ang": ["Cu 1.264 0.729 6.290", "Cu 2.528 1.458 8.336", "Cu 3.791 2.188 10.384", "Cu 5.054 2.917 12.439", "Cu 6.318 3.646 14.497", "Cu 7.568 4.368 16.543", "Cu 2.528 2.917 6.289", "Cu 3.791 3.646 8.336", "Cu 5.054 4.376 10.384", "Cu 6.318 5.105 12.439", "Cu 7.578 5.836 14.495", "Cu 8.844 6.579 16.543", "Cu 10.106 7.295 18.660", "Cu 3.791 0.729 6.289", "Cu 5.054 1.458 8.336", "Cu 6.318 2.188 10.384", "Cu 7.581 2.917 12.439", "Cu 8.844 3.643 14.495", "Cu 10.121 4.368 16.543", "Cu 11.371 5.103 18.660", "Cu 5.054 2.917 6.289", "Cu 6.318 3.646 8.336", "Cu 7.581 4.376 10.384", "Cu 8.844 5.105 12.439", "Cu 10.110 5.836 14.495", "Cu 11.371 6.564 16.569", "Cu 12.636 7.295 18.660", "Pt 8.844 5.105 18.636"]}}, "clean_slab_r2SCAN": {"work_function_eV": 4.85, "largest_move_from_the_crystal's_sites_ang": 0.03}, "rigid_opening_with_guests_r2SCAN": {"columns": ["opening_ang", "energy_J_per_m2", "traction_GPa"], "rows": ["0 | 0.0 | 0.63", "0.25 | 0.297 | 19.3", "0.45 | 0.726 | 22.3", "0.65 | 1.163 | 21.0", "0.9 | 1.641 | 17.2", "1.4 | 2.305 | 9.92", "2.2 | 2.814 | 3.64", "apart | 3.069 | –"]}, "rigid_opening_clean_r2SCAN": {"columns": ["opening_ang", "energy_J_per_m2", "traction_GPa"], "rows": ["0 | 0.0 | -0.19", "0.25 | 0.274 | 18.7", "0.45 | 0.694 | 22.2", "0.65 | 1.133 | 21.2", "0.9 | 1.622 | 17.8", "1.4 | 2.318 | 10.5", "2.2 | 2.866 | 4.09", "apart | 3.148 | –"]}, "run_times": ["r²SCAN relaxation of the crystal, in VASP (1 atoms): 227 s on 16 vCPUs (AMD EPYC).", "a search of cuts and their faces on the learned potential PET-MAD (7 atoms): 66 s on 16 vCPUs (Intel Xeon).", "r²SCAN relaxation of a slab, in VASP (7 atoms): 104 s on 16 vCPUs (AMD EPYC).", "r²SCAN relaxation of a slab, from a shake, in VASP (7 atoms): 236 s on 16 vCPUs (AMD EPYC).", "a search of faces in a wider cell on the learned potential PET-MAD (28 atoms): 185 s on 16 vCPUs (AMD EPYC).", "r²SCAN relaxation of a slab, in VASP, 2 runs (28 atoms): 208 to 533 s each on 32 vCPUs (AMD EPYC).", "r²SCAN relaxation of a slab, from a shake, in VASP (28 atoms): 1,334 s on 32 vCPUs (AMD EPYC).", "a search of a guest's sites on the learned potential PET-MAD (28 atoms): 101 s on 16 vCPUs (AMD EPYC).", "r²SCAN single point of the closed cell, in VASP, 3 runs (28 atoms): 262 to 1,848 s each on 32 vCPUs (AMD EPYC, Intel Xeon).", "r²SCAN single point of a slab, in VASP, 4 runs (28 atoms): 342 to 1,725 s each on 32 vCPUs (AMD EPYC).", "r²SCAN single point of a partly opened cut, in VASP, 12 runs (28 atoms): 322 to 913 s each on 32 vCPUs (AMD EPYC, Intel Xeon).", "PBEsol relaxation of the crystal, in VASP (1 atoms): 38 s on 16 vCPUs (AMD EPYC).", "PBEsol single point of the closed cell, in VASP, 2 runs (28 atoms): 480 to 724 s each on 32 vCPUs (AMD EPYC).", "PBEsol single point of a slab, in VASP, 4 runs (28 atoms): 281 to 644 s each on 32 vCPUs (AMD EPYC).", "PBEsol single point of a partly opened cut, in VASP, 2 runs (28 atoms): 206 to 312 s each on 32 vCPUs (AMD EPYC).", "RPBE relaxation of the crystal, in VASP (1 atoms): 43 s on 16 vCPUs (AMD EPYC).", "RPBE single point of the closed cell, in VASP, 2 runs (28 atoms): 441 to 793 s each on 32 vCPUs (AMD EPYC).", "RPBE single point of a slab, in VASP, 4 runs (28 atoms): 289 to 502 s each on 32 vCPUs (AMD EPYC).", "RPBE single point of a partly opened cut, in VASP, 2 runs (28 atoms): 268 to 486 s each on 32 vCPUs (AMD EPYC, Intel Xeon).", "r²SCAN+rVV10 single point of the closed cell, in VASP, 2 runs (28 atoms): 982 to 1,201 s each on 32 vCPUs (AMD EPYC).", "r²SCAN+rVV10 single point of a slab, in VASP, 4 runs (28 atoms): 476 to 777 s each on 32 vCPUs (AMD EPYC, Intel Xeon).", "r²SCAN+rVV10 single point of a partly opened cut, in VASP, 2 runs (28 atoms): 475 to 743 s each on 32 vCPUs (AMD EPYC, Intel Xeon).", "r²SCAN trial of moments, in VASP, 2 runs (28 atoms): 415 to 799 s each on 32 vCPUs (AMD EPYC).", "r²SCAN relaxation of the crystal with its guest, in VASP (28 atoms): 513 s on 32 vCPUs (AMD EPYC)."]}